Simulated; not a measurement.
{"formula": "Y3RhIn5", "space_group": "P-62m", "property": "pair of antisites", "of": {"defect": "In and Rh on each other's sites", "charge": 0}, "method": {"name": "r²SCAN supercell, relaxed in a fixed cell", "program": "dft", "known_error": "It wasn't checked against measurement; in our tests larger cells changed it by up to 0.52 eV, and may change it by more where the two atoms aren't neighbours or leave their sites."}, "notes": ["Two nearby atoms of unlike elements, from among In, Rh and Y, were exchanged in a supercell of 54 atoms that repeats every 11.7 Å, and all atoms were relaxed in the fixed cell.", "An element's sites are numbered in the order in which the structure lists them."], "values": {"energy_to_exchange_two_nearby_atoms_eV": 0.84}, "structure": {"cell": {"a": 7.434, "c": 4.502}, "sites": [["Y", "3f", 0.394, 0, 0], ["Rh", "1a", 0, 0, 0], ["In", "2d", "1/3", "2/3", 0.5], ["In", "3g", 0.7633, 0, 0.5]], "relaxed_in": "r²SCAN", "starting_structure": "a guess, made by putting other elements into another crystal's structure, and relaxing or resizing it with learned potentials"}, "ground_state": {"method": "r²SCAN", "program": "dft", "energy_above_hull_meV_per_atom": 0, "magnetic_order": "none"}, "notes_on_the_results": {"notes": ["The cheapest pair that stays exchanged is In1–Rh (4.85 Å), whose exchange takes 0.84 eV.", "The mean distance to the atoms that were nearest to each site goes from 3.11 to 2.95 Å with Rh on In1's site (6 Y and 3 In, which end at 2.77 to 3.08 Å) and from 2.88 to 3.09 Å with In on Rh's site (3 Y and 6 In, which end at 3.00 to 3.20 Å).", "A learned potential (PET-OMat) gave DFT its first guesses, and found no other low minimum by pushing the atoms around this pair, leaving aside any in which it goes back. Also relaxed: In2–Rh (2.86 Å), 0.60 eV higher; Rh–Y (4.50 Å), 4.86 eV higher. Part of that comparison is only on the relaxation's coarser k-points. Rh–Y (2.93 Å) doesn't count, since on relaxing one of the two atoms goes back to its own site. Further pairs were relaxed only with that potential, which puts In2–Y (3.40 Å), In2–Y (3.55 Å) and In1–Y (3.21 Å) higher, though it can misrank them."]}, "run_times": {"this_property": ["The learned potential PET-OMat, relaxations of a supercell with an antisite pair, 2 runs (54 atoms): 33 s (6 defect positions) and 66 s (1 defect position) on 16 vCPUs.", "r²SCAN relaxation in a fixed cell, 8 runs (54 atoms, 16 k-points): from 41 s (5 steps) to 6.6 min (19 steps) on 16 vCPUs, summing to 16 min.", "r²SCAN single point, 11 runs (54 atoms): from 40 s (16 k-points, spin-polarised) to 9.7 min (5×5×5 k-mesh, spin-polarised) on 16 vCPUs, summing to 28 min.", "r²SCAN single point, 2 runs (9 atoms): 15 s (96 k-points) and 63 s (750 k-points) on 4 vCPUs (Intel Xeon).", "Together these used 12 vCPU-hours.", "Its runs, timed or not, include those on the perfect crystal."]}}